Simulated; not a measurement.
{"series": "On a face-centred cubic metal's (111) face with an adatom, a metal atom takes 2 Cl and then 2 NH₃", "what_changes": "the metal", "about": "These values are gathered from the members' own records, and the series may have further members that aren't given here. A pair of members is compared in the methods that have both. The methods disagree on it if two put it in opposite orders, each by more than any stated margin, and it's otherwise too close to tell if one is within that margin. Signs are counted likewise. A percentage is null where the mean size is within the margin. Agreement between methods doesn't show that they're right.", "quantities": [{"quantity": "the energy of the whole removal from this site, in eV", "methods_and_checks": ["A model of a step in thermal atomic layer etching. Materials and reagents are varied systematically, so this pair needn't be a known or workable etch. Each value is the energy of its equation's right side less the left, so a large positive one is a very unfavourable step. What isn't in square brackets is a gas. Each gas is the one written molecule, though some would condense or form dimers, as those of Al and Ga do strongly. Plane-wave PAW DFT, with no zero-point terms. Learned potentials proposed the structures, r²SCAN+rVV10 converged them, and any other method is a single point on those. RPBE has no dispersion term, so can put a state that dispersion binds, as it does a large adsorbed molecule, far too high. This sort of step hasn't been checked against measurements on surfaces."], "members": [{"member": "Cu", "note": "[surface] + 2 HCl + 2 NH₃ → [flat surface] + CuCl₂(NH₃)₂ + H₂.", "r²SCAN+rVV10": -1.86, "rev-vdW-DF2": -1.45, "RPBE": -1.22}, {"member": "Ni", "note": "[surface] + 2 HCl + 2 NH₃ → [flat surface] + NiCl₂(NH₃)₂ + H₂. In r²SCAN+rVV10 another spin of NiCl₂(NH₃)₂ lies within 0.3 eV, which the other methods didn't calculate and may prefer.", "r²SCAN+rVV10": -2.7, "rev-vdW-DF2": -2.32, "RPBE": -1.91}, {"member": "Pt", "note": "[surface] + 2 HCl + 2 NH₃ → [flat surface] + PtCl₂(NH₃)₂ + H₂. r²SCAN+rVV10 makes this slab magnetic, probably falsely. Its own record lists a doubt.", "r²SCAN+rVV10": -1.84, "rev-vdW-DF2": -1.76, "RPBE": -1.61}], "agreement": {"margin": 0.03, "rev-vdW-DF2 against r²SCAN+rVV10": {"on_each_member's_sign": {"agree": 3, "disagree": 0}, "on_each_pair's_order": {"agree": 2, "disagree": 0, "too_close_to_tell": 1}, "mean_difference": 0.29, "mean_absolute_difference_as_percent_of_the_mean_size": 13.6, "mean_absolute_difference_in_changes_between_members_as_percent_of_their_mean_size": 38.4}, "RPBE against r²SCAN+rVV10": {"on_each_member's_sign": {"agree": 3, "disagree": 0}, "on_each_pair's_order": {"agree": 2, "disagree": 0, "too_close_to_tell": 1}, "mean_difference": 0.553, "mean_absolute_difference_as_percent_of_the_mean_size": 25.9, "mean_absolute_difference_in_changes_between_members_as_percent_of_their_mean_size": 65.1}}}, {"quantity": "the energy of the whole removal from the bulk crystal, in eV", "methods_and_checks": ["A model of a step in thermal atomic layer etching. Materials and reagents are varied systematically, so this pair needn't be a known or workable etch. Each value is the energy of its equation's right side less the left, so a large positive one is a very unfavourable step. What isn't in square brackets is a gas. Each gas is the one written molecule, though some would condense or form dimers, as those of Al and Ga do strongly. Plane-wave PAW DFT, with no zero-point terms. Learned potentials proposed the structures, r²SCAN+rVV10 converged them, and any other method is a single point on those. RPBE has no dispersion term, so can put a state that dispersion binds, as it does a large adsorbed molecule, far too high. This sort of step hasn't been checked against measurements on surfaces."], "members": [{"member": "Cu", "note": "[Cu's share of the crystal] + 2 HCl + 2 NH₃ → CuCl₂(NH₃)₂ + H₂.", "r²SCAN+rVV10": -0.89, "rev-vdW-DF2": -0.63, "RPBE": -0.5}, {"member": "Ni", "note": "[Ni's share of the crystal] + 2 HCl + 2 NH₃ → NiCl₂(NH₃)₂ + H₂. In r²SCAN+rVV10 another spin of NiCl₂(NH₃)₂ lies within 0.3 eV, which the other methods didn't calculate and may prefer.", "r²SCAN+rVV10": -1.39, "rev-vdW-DF2": -1.18, "RPBE": -0.92}, {"member": "Pt", "note": "[Pt's share of the crystal] + 2 HCl + 2 NH₃ → PtCl₂(NH₃)₂ + H₂. Its own record lists a doubt.", "r²SCAN+rVV10": -0.77, "rev-vdW-DF2": -0.72, "RPBE": -0.69}], "agreement": {"margin": 0.03, "rev-vdW-DF2 against r²SCAN+rVV10": {"on_each_member's_sign": {"agree": 3, "disagree": 0}, "on_each_pair's_order": {"agree": 2, "disagree": 1}, "mean_difference": 0.173, "mean_absolute_difference_as_percent_of_the_mean_size": 17.0, "mean_absolute_difference_in_changes_between_members_as_percent_of_their_mean_size": 33.9}, "RPBE against r²SCAN+rVV10": {"on_each_member's_sign": {"agree": 3, "disagree": 0}, "on_each_pair's_order": {"agree": 2, "disagree": 1}, "mean_difference": 0.313, "mean_absolute_difference_as_percent_of_the_mean_size": 30.8, "mean_absolute_difference_in_changes_between_members_as_percent_of_their_mean_size": 62.9}}}]}